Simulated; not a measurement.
{"series": "Thermal ALD on Ru(0001) from Ru(EtCp)(dmpd)", "what_changes": "the co-reactant", "about": "These values are gathered from the members' own records, and the series may have further members that aren't given here. A pair of members is compared in the methods that have both. The methods disagree on it if two put it in opposite orders, each by more than any stated margin, and it's otherwise too close to tell if one is within that margin. Signs are counted likewise. A percentage is null where the mean size is within the margin. Agreement between methods doesn't show that they're right.", "quantities": [{"quantity": "the lowest temperature at which the film grows, limited or not, in K", "methods_and_checks": ["Our own mean-field simulations of thermal ALD on one face of the film, every 25 °C from 50 to 650 °C, with rate constants from plane-wave DFT: rev-vdW-DF2's structures and vibrations, and each functional's single points. Doses are 10 Pa of the precursor for 2 s and 100 Pa of each co-reactant for 10 s. optB88-vdW is close kin to rev-vdW-DF2, and RPBE has no dispersion, which can give a molecule a false barrier to landing. The model has only the film's own surface and buries free carbon only where a quantity says so, so it can miss the decomposition that ends a real window. It assumes that by-products never return, so that an uphill cycle can run, that a dose of Si or B limits itself, and that just one layer of a compound film can react in a cycle, and mixes freely. It also assumes that H and a co-reactant's own species don't crowd the precursor's, though in DFT's layers they do. Many windows rest on that, so a note gives rev-vdW-DF2's value with shared crowding where it differs. Each cycle has its own list of steps, whose choice can change a carbon-bearing precursor's growth hundreds of times, and decide whether there is any. A full layer can jam, since a step's products need their whole size in it, which can give a false lack of growth. Growth can be very sensitive to those sizes: making one residue 7% smaller cut one cycle's a hundredfold, and giving fragments that differ only in H their own sizes, in place of one, moved some onsets by over 200 K, in several functionals alike. Growth counts as the film's where it's near its composition, the precursor doesn't go on depositing with its residues, and no one foreign solid stays favoured, with over one atom a nm² of its foreign elements on the face, through all the doses (in unlimited growth, the precursor's) of the last cycle, or of most of the last ones where they swing. One usually is after some dose, so a real film may be impure. Growth doesn't count as self-limited where a longer dose of the precursor, or of a co-reactant with Al or Zn, was found to raise the deposit steeply, to several layers. All four functionals put every checked deposition from a halide, a carbonyl or RuO4 too far uphill, by about half of its enthalpy's mean size, so a lack of growth, or etching, may be false even where they agree. This model missed our pass mark against published processes (70% of each outcome right, and temperatures within 50 K, better than guessing their median and 75% in order). So did an earlier version, whose cases guided its changes. It ran at its own doses, on flat faces, and is fitted to no case, but wasn't built blind to any. Growth counted, self-limited or not, at any temperature that the paper tried, unless one foreign solid stayed favoured. The figures are rev-vdW-DF2's. Its new cases are too few for a pass. Of 6 processes that grew the metal, it grew it in 3, but all of those are just old cases with one more dose. In 6 that grew an oxide or a nitride, it grew no metal, but nothing else either. For 7 precursors, its temperatures of decomposition were a mean 219 K from the published ones (42% of the absolute temperature; +162 K with its sign), or 120 K (23%; +40 K) if their carbon can become graphite, against 85 K for guessing their median. Many of the published ones are only upper bounds, and one is disputed. On the old cases, which are no test of the changes, it grew the metal in 19 of the 24 that did (RPBE in 4, and rev-vdW-DF2 in 2 if every adsorbate crowds every other), and wrongly in 3 of the 11 that didn't. It was off by 78 K (16%; +58 K) in 18 lowest reported temperatures of growth, against 47 K for guessing, and by 267 K (50%; +255 K) in 8 of decomposition, or 126 K (24%; +37 K) with graphite, against 86 K. Temperatures outside 50 to 650 °C count as those ends, and without graphite 9 of the 15 precursors didn't decompose below 650 °C. Most of the processes that grew the metal burn the ligands of Ru, Rh or Ir, and none confirms the model's growth from a chloride, or of a silicide or an aluminide. The model also missed our pass mark on published processes for Co, Cu, Ni, Pt, W and four nitrides, with no silicide or aluminide among them. They were listed beforehand, but the model was then changed after runs on closely related cycles, and a few weren't calculated. In rev-vdW-DF2 it grew the metal in 13 of 15 that did (7 if every adsorbate crowds every other, and 4 in RPBE), though two of those were only a Cu precursor's own decomposition. The count stayed at 13 until more of nitrogen's steps were added, which made it 14, but that came after these results had been seen, so the gain is no test. It grew the metal in just 2 of 12 more that had been set aside as poorer tests. It grew a conducting nitride in 2 of 10 that did, and only from 450 °C. Of 28 that gave an oxide, another nitride or nothing, it wrongly grew the conductor in 11 (4 with that crowding), and nothing in 14. With O₂ or O₃ as the only co-reactant, all 12 processes of Co, Cu, Ni and W really gave oxides, but it gave the metal in 7. It was off by a mean 122 K (23% of the absolute temperature; +89 K with its sign) in 11 lowest reported temperatures of growth, most of all on the nitrides, against 79 K for guessing their median. In 11 temperatures of decomposition, many only bounds and none on Cu or Ni, it was off by 264 K (51%; +264 K), or 135 K (26%; +84 K) with graphite, against 66 K. Those figures count as 650 °C the 2 that didn't grow below that, and the 7 that didn't decompose (1 with graphite)."], "members": [{"member": "(CH3)2NNH2", "note": "None up to 923 K in rev-vdW-DF2, r²SCAN+rVV10, optB88-vdW and RPBE. With shared crowding, 723 K. The cycles already deposit from 698 K in rev-vdW-DF2 (solid C), 773 K in r²SCAN+rVV10 (solid C) and 648 K in optB88-vdW (solid C), and only the favouring of that solid keeps this from counting. How much of it would form wasn't calculated. The precursor's carbon has no sink in the model's main runs, so any that stays shuts the face, and limits the growth by assumption. A lack of deposition by the precursor alone, or a window's upper end, is therefore no sign that it's stable. In the other limit, if its carbon can also become graphite with no barrier, which may be too easy, the precursor alone first goes on depositing at 250 °C in rev-vdW-DF2. Only bare C atoms and chains become graphite, so any other fragments can jam the face, and delay that by over 100 K."}, {"member": "(CH3)3CNH2", "note": "None up to 923 K in rev-vdW-DF2, r²SCAN+rVV10, optB88-vdW and RPBE. The precursor's carbon has no sink in the model's main runs, so any that stays shuts the face, and limits the growth by assumption. A lack of deposition by the precursor alone, or a window's upper end, is therefore no sign that it's stable. In the other limit, if its carbon can also become graphite with no barrier, which may be too easy, the precursor alone first goes on depositing at 250 °C in rev-vdW-DF2. Only bare C atoms and chains become graphite, so any other fragments can jam the face, and delay that by over 100 K."}, {"member": "CH3CH(CH3)OH", "note": "None up to 923 K in rev-vdW-DF2, r²SCAN+rVV10, optB88-vdW and RPBE. The precursor's carbon has no sink in the model's main runs, so any that stays shuts the face, and limits the growth by assumption. A lack of deposition by the precursor alone, or a window's upper end, is therefore no sign that it's stable. In the other limit, if its carbon can also become graphite with no barrier, which may be too easy, the precursor alone first goes on depositing at 250 °C in rev-vdW-DF2. Only bare C atoms and chains become graphite, so any other fragments can jam the face, and delay that by over 100 K."}, {"member": "CH3CH2I and then H2", "note": "None up to 923 K in rev-vdW-DF2, r²SCAN+rVV10, optB88-vdW and RPBE. The cycles already deposit from 698 K in rev-vdW-DF2 (solid C), 573 K in r²SCAN+rVV10 (solid C) and 698 K in optB88-vdW (solid C), and only the favouring of that solid keeps this from counting. How much of it would form wasn't calculated. The precursor's carbon has no sink in the model's main runs, so any that stays shuts the face, and limits the growth by assumption. A lack of deposition by the precursor alone, or a window's upper end, is therefore no sign that it's stable. In the other limit, if its carbon can also become graphite with no barrier, which may be too easy, the precursor alone first goes on depositing at 250 °C in rev-vdW-DF2. Only bare C atoms and chains become graphite, so any other fragments can jam the face, and delay that by over 100 K."}, {"member": "CH3CH2OH", "note": "None up to 923 K in rev-vdW-DF2, r²SCAN+rVV10, optB88-vdW and RPBE. The precursor's carbon has no sink in the model's main runs, so any that stays shuts the face, and limits the growth by assumption. A lack of deposition by the precursor alone, or a window's upper end, is therefore no sign that it's stable. In the other limit, if its carbon can also become graphite with no barrier, which may be too easy, the precursor alone first goes on depositing at 250 °C in rev-vdW-DF2. Only bare C atoms and chains become graphite, so any other fragments can jam the face, and delay that by over 100 K."}, {"member": "CH3OH", "note": "None up to 923 K in rev-vdW-DF2, r²SCAN+rVV10, optB88-vdW and RPBE. The precursor's carbon has no sink in the model's main runs, so any that stays shuts the face, and limits the growth by assumption. A lack of deposition by the precursor alone, or a window's upper end, is therefore no sign that it's stable. In the other limit, if its carbon can also become graphite with no barrier, which may be too easy, the precursor alone first goes on depositing at 250 °C in rev-vdW-DF2. Only bare C atoms and chains become graphite, so any other fragments can jam the face, and delay that by over 100 K."}, {"member": "H2", "note": "None up to 923 K in rev-vdW-DF2, r²SCAN+rVV10, optB88-vdW and RPBE. The cycles already deposit from 698 K in rev-vdW-DF2 (solid C), 573 K in r²SCAN+rVV10 (solid C) and 673 K in optB88-vdW (solid C), and only the favouring of that solid keeps this from counting. How much of it would form wasn't calculated. The precursor's carbon has no sink in the model's main runs, so any that stays shuts the face, and limits the growth by assumption. A lack of deposition by the precursor alone, or a window's upper end, is therefore no sign that it's stable. In the other limit, if its carbon can also become graphite with no barrier, which may be too easy, the precursor alone first goes on depositing at 250 °C in rev-vdW-DF2. Only bare C atoms and chains become graphite, so any other fragments can jam the face, and delay that by over 100 K."}, {"member": "H2O", "note": "None up to 923 K in RPBE. With shared crowding, none. The cycles already deposit from 573 K in rev-vdW-DF2 (solid C), 598 K in r²SCAN+rVV10 (solid C) and 573 K in optB88-vdW (solid C), and only the favouring of that solid keeps this from counting. How much of it would form wasn't calculated. At 375 °C rev-vdW-DF2 favours solid C after Ru(EtCp)(dmpd), by 0.74 eV an atom; and RuO2 after H2O, by 0.20 eV an atom. The model keeps such atoms on top, for another dose to remove, so a real film may be less pure, or that solid. The precursor's carbon has no sink in the model's main runs, so any that stays shuts the face, and limits the growth by assumption. A lack of deposition by the precursor alone, or a window's upper end, is therefore no sign that it's stable. In the other limit, if its carbon can also become graphite with no barrier, which may be too easy, the precursor alone first goes on depositing at 250 °C in rev-vdW-DF2. Only bare C atoms and chains become graphite, so any other fragments can jam the face, and delay that by over 100 K. At 300 to 325 °C in rev-vdW-DF2; 300 to 350 °C in r²SCAN+rVV10; 300 °C in optB88-vdW the cycles don't settle, but swing, and their mean is given. Such swings need the model's uniform layer, and may not be real.", "rev-vdW-DF2": 623.0, "r²SCAN+rVV10": 623.0, "optB88-vdW": 598.0}, {"member": "HCHO", "note": "None up to 923 K in rev-vdW-DF2, r²SCAN+rVV10, optB88-vdW and RPBE. The cycles already deposit from 773 K in rev-vdW-DF2 (solid C), 823 K in r²SCAN+rVV10 (solid C) and 773 K in optB88-vdW (solid C), and only the favouring of that solid keeps this from counting. How much of it would form wasn't calculated. The precursor's carbon has no sink in the model's main runs, so any that stays shuts the face, and limits the growth by assumption. A lack of deposition by the precursor alone, or a window's upper end, is therefore no sign that it's stable. In the other limit, if its carbon can also become graphite with no barrier, which may be too easy, the precursor alone first goes on depositing at 250 °C in rev-vdW-DF2. Only bare C atoms and chains become graphite, so any other fragments can jam the face, and delay that by over 100 K."}, {"member": "HCOOH", "note": "None up to 923 K in RPBE. With shared crowding, none. The cycles already deposit from 623 K in rev-vdW-DF2 (solid C), 648 K in r²SCAN+rVV10 (solid C) and 623 K in optB88-vdW (solid C), and only the favouring of that solid keeps this from counting. How much of it would form wasn't calculated. At 400 °C rev-vdW-DF2 favours solid C after Ru(EtCp)(dmpd), by 0.79 eV an atom. The model keeps such atoms on top, for another dose to remove, so a real film may be less pure, or that solid. The precursor's carbon has no sink in the model's main runs, so any that stays shuts the face, and limits the growth by assumption. A lack of deposition by the precursor alone, or a window's upper end, is therefore no sign that it's stable. In the other limit, if its carbon can also become graphite with no barrier, which may be too easy, the precursor alone first goes on depositing at 250 °C in rev-vdW-DF2. Only bare C atoms and chains become graphite, so any other fragments can jam the face, and delay that by over 100 K. At 325 °C in rev-vdW-DF2; 325 °C in r²SCAN+rVV10 the cycles don't settle, but swing, and their mean is given. Such swings need the model's uniform layer, and may not be real.", "rev-vdW-DF2": 673.0, "r²SCAN+rVV10": 698.0, "optB88-vdW": 673.0}, {"member": "HI and then H2", "note": "None up to 923 K in rev-vdW-DF2, r²SCAN+rVV10, optB88-vdW and RPBE. The cycles already deposit from 698 K in rev-vdW-DF2 (solid C), 573 K in r²SCAN+rVV10 (solid C) and 673 K in optB88-vdW (solid C), and only the favouring of that solid keeps this from counting. How much of it would form wasn't calculated. The precursor's carbon has no sink in the model's main runs, so any that stays shuts the face, and limits the growth by assumption. A lack of deposition by the precursor alone, or a window's upper end, is therefore no sign that it's stable. In the other limit, if its carbon can also become graphite with no barrier, which may be too easy, the precursor alone first goes on depositing at 250 °C in rev-vdW-DF2. Only bare C atoms and chains become graphite, so any other fragments can jam the face, and delay that by over 100 K."}, {"member": "N2H4", "note": "None up to 923 K in RPBE. With shared crowding, 823 K. At 425 °C rev-vdW-DF2 favours solid C after Ru(EtCp)(dmpd), by 0.79 eV an atom. The model keeps such atoms on top, for another dose to remove, so a real film may be less pure, or that solid. The precursor's carbon has no sink in the model's main runs, so any that stays shuts the face, and limits the growth by assumption. A lack of deposition by the precursor alone, or a window's upper end, is therefore no sign that it's stable. In the other limit, if its carbon can also become graphite with no barrier, which may be too easy, the precursor alone first goes on depositing at 250 °C in rev-vdW-DF2. Only bare C atoms and chains become graphite, so any other fragments can jam the face, and delay that by over 100 K.", "rev-vdW-DF2": 698.0, "r²SCAN+rVV10": 748.0, "optB88-vdW": 623.0}, {"member": "N2O", "note": "None up to 923 K in RPBE. With shared crowding, none. The cycles already deposit from 573 K in rev-vdW-DF2 (solid C), 598 K in r²SCAN+rVV10 (solid C) and 573 K in optB88-vdW (solid C), and only the favouring of that solid keeps this from counting. How much of it would form wasn't calculated. At 375 °C rev-vdW-DF2 favours solid C after Ru(EtCp)(dmpd), by 0.74 eV an atom; and RuO2 after N2O, by 0.05 eV an atom. The model keeps such atoms on top, for another dose to remove, so a real film may be less pure, or that solid. The precursor's carbon has no sink in the model's main runs, so any that stays shuts the face, and limits the growth by assumption. A lack of deposition by the precursor alone, or a window's upper end, is therefore no sign that it's stable. In the other limit, if its carbon can also become graphite with no barrier, which may be too easy, the precursor alone first goes on depositing at 250 °C in rev-vdW-DF2. Only bare C atoms and chains become graphite, so any other fragments can jam the face, and delay that by over 100 K. At 300 to 325 °C in r²SCAN+rVV10 the cycles don't settle, but swing, and their mean is given. Such swings need the model's uniform layer, and may not be real.", "rev-vdW-DF2": 598.0, "r²SCAN+rVV10": 648.0, "optB88-vdW": 598.0}, {"member": "NH3", "note": "None up to 923 K in RPBE. With shared crowding, none. The cycles already deposit from 748 K in r²SCAN+rVV10 (solid C) and 648 K in optB88-vdW (solid C), and only the favouring of that solid keeps this from counting. How much of it would form wasn't calculated. At 450 °C rev-vdW-DF2 favours solid C after Ru(EtCp)(dmpd), by 0.80 eV an atom. The model keeps such atoms on top, for another dose to remove, so a real film may be less pure, or that solid. The precursor's carbon has no sink in the model's main runs, so any that stays shuts the face, and limits the growth by assumption. A lack of deposition by the precursor alone, or a window's upper end, is therefore no sign that it's stable. In the other limit, if its carbon can also become graphite with no barrier, which may be too easy, the precursor alone first goes on depositing at 250 °C in rev-vdW-DF2. Only bare C atoms and chains become graphite, so any other fragments can jam the face, and delay that by over 100 K.", "rev-vdW-DF2": 723.0, "r²SCAN+rVV10": 773.0, "optB88-vdW": 698.0}, {"member": "NH3 and then H2", "note": "None up to 923 K in RPBE. With shared crowding, none. The cycles already deposit from 673 K in rev-vdW-DF2 (solid C), 573 K in r²SCAN+rVV10 (solid C) and 648 K in optB88-vdW (solid C), and only the favouring of that solid keeps this from counting. How much of it would form wasn't calculated. The precursor's carbon has no sink in the model's main runs, so any that stays shuts the face, and limits the growth by assumption. A lack of deposition by the precursor alone, or a window's upper end, is therefore no sign that it's stable. In the other limit, if its carbon can also become graphite with no barrier, which may be too easy, the precursor alone first goes on depositing at 250 °C in rev-vdW-DF2. Only bare C atoms and chains become graphite, so any other fragments can jam the face, and delay that by over 100 K.", "rev-vdW-DF2": 723.0, "r²SCAN+rVV10": 773.0, "optB88-vdW": 698.0}, {"member": "O2", "note": "None up to 923 K in RPBE. With shared crowding, none. The cycles already deposit from 523 K in rev-vdW-DF2 (solid RuO2), 548 K in r²SCAN+rVV10 (solid RuO2) and 523 K in optB88-vdW (solid RuO2), and only the favouring of that solid keeps this from counting. How much of it would form wasn't calculated. At 375 °C rev-vdW-DF2 favours solid C after Ru(EtCp)(dmpd), by 0.73 eV an atom; and RuO2 after O2, by 0.61 eV an atom. The model keeps such atoms on top, for another dose to remove, so a real film may be less pure, or that solid. The precursor's carbon has no sink in the model's main runs, so any that stays shuts the face, and limits the growth by assumption. A lack of deposition by the precursor alone, or a window's upper end, is therefore no sign that it's stable. In the other limit, if its carbon can also become graphite with no barrier, which may be too easy, the precursor alone first goes on depositing at 250 °C in rev-vdW-DF2. Only bare C atoms and chains become graphite, so any other fragments can jam the face, and delay that by over 100 K. RuO2 leaves as fast as its vapour pressure in the model allows at 500 °C in RPBE. That rate is an upper bound, and the pressure can be several powers of ten off, so any etching, onset or end of growth there is unsure. Up to 400 °C the film is etched as RuO4 in only some functionals (350 to 400 °C in RPBE), so that may be their error.", "rev-vdW-DF2": 598.0, "r²SCAN+rVV10": 648.0, "optB88-vdW": 598.0}, {"member": "O2 and then CH3OH", "note": "None up to 923 K in RPBE. With shared crowding, none. At 325 °C rev-vdW-DF2 favours solid C after Ru(EtCp)(dmpd), by 0.80 eV an atom; and RuO2 after O2, by 0.66 eV an atom; and C after CH3OH, by 0.33 eV an atom. The model keeps such atoms on top, for another dose to remove, so a real film may be less pure, or that solid. The precursor's carbon has no sink in the model's main runs, so any that stays shuts the face, and limits the growth by assumption. A lack of deposition by the precursor alone, or a window's upper end, is therefore no sign that it's stable. In the other limit, if its carbon can also become graphite with no barrier, which may be too easy, the precursor alone first goes on depositing at 250 °C in rev-vdW-DF2. Only bare C atoms and chains become graphite, so any other fragments can jam the face, and delay that by over 100 K. RuO2 leaves as fast as its vapour pressure in the model allows at 500 °C in RPBE. That rate is an upper bound, and the pressure can be several powers of ten off, so any etching, onset or end of growth there is unsure. Up to 400 °C the film is etched as RuO4 in only some functionals (325 to 400 °C in RPBE), so that may be their error.", "rev-vdW-DF2": 498.0, "r²SCAN+rVV10": 523.0, "optB88-vdW": 498.0}, {"member": "O2 and then H2", "note": "None up to 923 K in RPBE. With shared crowding, none. At 300 °C rev-vdW-DF2 favours solid C after Ru(EtCp)(dmpd), by 0.68 eV an atom; and RuO2 after O2, by 0.68 eV an atom. The model keeps such atoms on top, for another dose to remove, so a real film may be less pure, or that solid. The precursor's carbon has no sink in the model's main runs, so any that stays shuts the face, and limits the growth by assumption. A lack of deposition by the precursor alone, or a window's upper end, is therefore no sign that it's stable. In the other limit, if its carbon can also become graphite with no barrier, which may be too easy, the precursor alone first goes on depositing at 250 °C in rev-vdW-DF2. Only bare C atoms and chains become graphite, so any other fragments can jam the face, and delay that by over 100 K. RuO2 leaves as fast as its vapour pressure in the model allows at 500 °C in RPBE. That rate is an upper bound, and the pressure can be several powers of ten off, so any etching, onset or end of growth there is unsure. Up to 400 °C the film is etched as RuO4 in only some functionals (350 to 400 °C in RPBE), so that may be their error.", "rev-vdW-DF2": 473.0, "r²SCAN+rVV10": 498.0, "optB88-vdW": 498.0}, {"member": "O2 and then NH3", "note": "None up to 923 K in RPBE. With shared crowding, 773 K. The cycles already deposit from 523 K in r²SCAN+rVV10 (solid RuO2) and 523 K in optB88-vdW (solid RuO2), and only the favouring of that solid keeps this from counting. How much of it would form wasn't calculated. At 350 °C rev-vdW-DF2 favours solid C after Ru(EtCp)(dmpd), by 0.70 eV an atom; and RuO2 after O2, by 0.64 eV an atom; and RuO2 after NH3, by 0.34 eV an atom. The model keeps such atoms on top, for another dose to remove, so a real film may be less pure, or that solid. The precursor's carbon has no sink in the model's main runs, so any that stays shuts the face, and limits the growth by assumption. A lack of deposition by the precursor alone, or a window's upper end, is therefore no sign that it's stable. In the other limit, if its carbon can also become graphite with no barrier, which may be too easy, the precursor alone first goes on depositing at 250 °C in rev-vdW-DF2. Only bare C atoms and chains become graphite, so any other fragments can jam the face, and delay that by over 100 K. RuO2 leaves as fast as its vapour pressure in the model allows at 500 °C in RPBE. That rate is an upper bound, and the pressure can be several powers of ten off, so any etching, onset or end of growth there is unsure. At 275 °C in r²SCAN+rVV10 the cycles don't settle, but swing, and their mean is given. Such swings need the model's uniform layer, and may not be real. Up to 400 °C the film is etched as RuO4 in only some functionals (350 to 400 °C in RPBE), so that may be their error.", "rev-vdW-DF2": 498.0, "r²SCAN+rVV10": 648.0, "optB88-vdW": 598.0}, {"member": "O3", "note": "None up to 923 K in RPBE. With shared crowding, 848 K. The cycles already deposit from 523 K in rev-vdW-DF2 (solid RuO2), 548 K in r²SCAN+rVV10 (solid RuO2) and 523 K in optB88-vdW (solid RuO2), and only the favouring of that solid keeps this from counting. How much of it would form wasn't calculated. At 375 °C rev-vdW-DF2 favours solid C after Ru(EtCp)(dmpd), by 0.73 eV an atom; and RuO2 after O3, by 0.75 eV an atom. The model keeps such atoms on top, for another dose to remove, so a real film may be less pure, or that solid. The precursor's carbon has no sink in the model's main runs, so any that stays shuts the face, and limits the growth by assumption. A lack of deposition by the precursor alone, or a window's upper end, is therefore no sign that it's stable. In the other limit, if its carbon can also become graphite with no barrier, which may be too easy, the precursor alone first goes on depositing at 250 °C in rev-vdW-DF2. Only bare C atoms and chains become graphite, so any other fragments can jam the face, and delay that by over 100 K. Up to 400 °C the film is etched as RuO4 in only some functionals (350 to 400 °C in RPBE), so that may be their error.", "rev-vdW-DF2": 598.0, "r²SCAN+rVV10": 648.0, "optB88-vdW": 598.0}, {"member": "O3 and then H2", "note": "None up to 923 K in RPBE. With shared crowding, 848 K. At 300 °C rev-vdW-DF2 favours solid C after Ru(EtCp)(dmpd), by 0.68 eV an atom; and RuO2 after O3, by 0.80 eV an atom. The model keeps such atoms on top, for another dose to remove, so a real film may be less pure, or that solid. The precursor's carbon has no sink in the model's main runs, so any that stays shuts the face, and limits the growth by assumption. A lack of deposition by the precursor alone, or a window's upper end, is therefore no sign that it's stable. In the other limit, if its carbon can also become graphite with no barrier, which may be too easy, the precursor alone first goes on depositing at 250 °C in rev-vdW-DF2. Only bare C atoms and chains become graphite, so any other fragments can jam the face, and delay that by over 100 K. Up to 400 °C the film is etched as RuO4 in only some functionals (350 to 400 °C in RPBE), so that may be their error.", "rev-vdW-DF2": 473.0, "r²SCAN+rVV10": 498.0, "optB88-vdW": 498.0}, {"member": "chd", "note": "None up to 923 K in rev-vdW-DF2, r²SCAN+rVV10, optB88-vdW and RPBE. The precursor's carbon has no sink in the model's main runs, so any that stays shuts the face, and limits the growth by assumption. A lack of deposition by the precursor alone, or a window's upper end, is therefore no sign that it's stable. In the other limit, if its carbon can also become graphite with no barrier, which may be too easy, the precursor alone first goes on depositing at 250 °C in rev-vdW-DF2. Only bare C atoms and chains become graphite, so any other fragments can jam the face, and delay that by over 100 K."}], "agreement": {"margin": 25.0, "all methods": {"on_each_member's_sign": {"agree": 12, "disagree": 0}, "on_each_pair's_order": {"agree": 39, "disagree": 1, "too_close_to_tell": 26}}, "r²SCAN+rVV10 against rev-vdW-DF2": {"on_each_member's_sign": {"agree": 12, "disagree": 0}, "on_each_pair's_order": {"agree": 46, "disagree": 0, "too_close_to_tell": 20}, "mean_difference": 45.8, "mean_absolute_difference_as_percent_of_the_mean_size": 7.7, "mean_absolute_difference_in_changes_between_members_as_percent_of_their_mean_size": 30.6}, "optB88-vdW against rev-vdW-DF2": {"on_each_member's_sign": {"agree": 12, "disagree": 0}, "on_each_pair's_order": {"agree": 39, "disagree": 0, "too_close_to_tell": 27}, "mean_difference": 0.0, "mean_absolute_difference_as_percent_of_the_mean_size": 4.2, "mean_absolute_difference_in_changes_between_members_as_percent_of_their_mean_size": 38.8}}}, {"quantity": "the width of the film's window of self-limited growth up to 400 °C, in K (25 for each temperature in it)", "methods_and_checks": ["Our own mean-field simulations of thermal ALD on one face of the film, every 25 °C from 50 to 650 °C, with rate constants from plane-wave DFT: rev-vdW-DF2's structures and vibrations, and each functional's single points. Doses are 10 Pa of the precursor for 2 s and 100 Pa of each co-reactant for 10 s. optB88-vdW is close kin to rev-vdW-DF2, and RPBE has no dispersion, which can give a molecule a false barrier to landing. The model has only the film's own surface and buries free carbon only where a quantity says so, so it can miss the decomposition that ends a real window. It assumes that by-products never return, so that an uphill cycle can run, that a dose of Si or B limits itself, and that just one layer of a compound film can react in a cycle, and mixes freely. It also assumes that H and a co-reactant's own species don't crowd the precursor's, though in DFT's layers they do. Many windows rest on that, so a note gives rev-vdW-DF2's value with shared crowding where it differs. Each cycle has its own list of steps, whose choice can change a carbon-bearing precursor's growth hundreds of times, and decide whether there is any. A full layer can jam, since a step's products need their whole size in it, which can give a false lack of growth. Growth can be very sensitive to those sizes: making one residue 7% smaller cut one cycle's a hundredfold, and giving fragments that differ only in H their own sizes, in place of one, moved some onsets by over 200 K, in several functionals alike. Growth counts as the film's where it's near its composition, the precursor doesn't go on depositing with its residues, and no one foreign solid stays favoured, with over one atom a nm² of its foreign elements on the face, through all the doses (in unlimited growth, the precursor's) of the last cycle, or of most of the last ones where they swing. One usually is after some dose, so a real film may be impure. Growth doesn't count as self-limited where a longer dose of the precursor, or of a co-reactant with Al or Zn, was found to raise the deposit steeply, to several layers. All four functionals put every checked deposition from a halide, a carbonyl or RuO4 too far uphill, by about half of its enthalpy's mean size, so a lack of growth, or etching, may be false even where they agree. This model missed our pass mark against published processes (70% of each outcome right, and temperatures within 50 K, better than guessing their median and 75% in order). So did an earlier version, whose cases guided its changes. It ran at its own doses, on flat faces, and is fitted to no case, but wasn't built blind to any. Growth counted, self-limited or not, at any temperature that the paper tried, unless one foreign solid stayed favoured. The figures are rev-vdW-DF2's. Its new cases are too few for a pass. Of 6 processes that grew the metal, it grew it in 3, but all of those are just old cases with one more dose. In 6 that grew an oxide or a nitride, it grew no metal, but nothing else either. For 7 precursors, its temperatures of decomposition were a mean 219 K from the published ones (42% of the absolute temperature; +162 K with its sign), or 120 K (23%; +40 K) if their carbon can become graphite, against 85 K for guessing their median. Many of the published ones are only upper bounds, and one is disputed. On the old cases, which are no test of the changes, it grew the metal in 19 of the 24 that did (RPBE in 4, and rev-vdW-DF2 in 2 if every adsorbate crowds every other), and wrongly in 3 of the 11 that didn't. It was off by 78 K (16%; +58 K) in 18 lowest reported temperatures of growth, against 47 K for guessing, and by 267 K (50%; +255 K) in 8 of decomposition, or 126 K (24%; +37 K) with graphite, against 86 K. Temperatures outside 50 to 650 °C count as those ends, and without graphite 9 of the 15 precursors didn't decompose below 650 °C. Most of the processes that grew the metal burn the ligands of Ru, Rh or Ir, and none confirms the model's growth from a chloride, or of a silicide or an aluminide. The model also missed our pass mark on published processes for Co, Cu, Ni, Pt, W and four nitrides, with no silicide or aluminide among them. They were listed beforehand, but the model was then changed after runs on closely related cycles, and a few weren't calculated. In rev-vdW-DF2 it grew the metal in 13 of 15 that did (7 if every adsorbate crowds every other, and 4 in RPBE), though two of those were only a Cu precursor's own decomposition. The count stayed at 13 until more of nitrogen's steps were added, which made it 14, but that came after these results had been seen, so the gain is no test. It grew the metal in just 2 of 12 more that had been set aside as poorer tests. It grew a conducting nitride in 2 of 10 that did, and only from 450 °C. Of 28 that gave an oxide, another nitride or nothing, it wrongly grew the conductor in 11 (4 with that crowding), and nothing in 14. With O₂ or O₃ as the only co-reactant, all 12 processes of Co, Cu, Ni and W really gave oxides, but it gave the metal in 7. It was off by a mean 122 K (23% of the absolute temperature; +89 K with its sign) in 11 lowest reported temperatures of growth, most of all on the nitrides, against 79 K for guessing their median. In 11 temperatures of decomposition, many only bounds and none on Cu or Ni, it was off by 264 K (51%; +264 K), or 135 K (26%; +84 K) with graphite, against 66 K. Those figures count as 650 °C the 2 that didn't grow below that, and the 7 that didn't decompose (1 with graphite)."], "members": [{"member": "(CH3)2NNH2", "note": "The precursor's carbon has no sink in the model's main runs, so any that stays shuts the face, and limits the growth by assumption. A lack of deposition by the precursor alone, or a window's upper end, is therefore no sign that it's stable. In the other limit, if its carbon can also become graphite with no barrier, which may be too easy, the precursor alone first goes on depositing at 250 °C in rev-vdW-DF2. Only bare C atoms and chains become graphite, so any other fragments can jam the face, and delay that by over 100 K.", "rev-vdW-DF2": 0.0, "r²SCAN+rVV10": 0.0, "optB88-vdW": 0.0, "RPBE": 0.0}, {"member": "(CH3)3CNH2", "note": "The precursor's carbon has no sink in the model's main runs, so any that stays shuts the face, and limits the growth by assumption. A lack of deposition by the precursor alone, or a window's upper end, is therefore no sign that it's stable. In the other limit, if its carbon can also become graphite with no barrier, which may be too easy, the precursor alone first goes on depositing at 250 °C in rev-vdW-DF2. Only bare C atoms and chains become graphite, so any other fragments can jam the face, and delay that by over 100 K.", "rev-vdW-DF2": 0.0, "r²SCAN+rVV10": 0.0, "optB88-vdW": 0.0, "RPBE": 0.0}, {"member": "CH3CH(CH3)OH", "note": "The precursor's carbon has no sink in the model's main runs, so any that stays shuts the face, and limits the growth by assumption. A lack of deposition by the precursor alone, or a window's upper end, is therefore no sign that it's stable. In the other limit, if its carbon can also become graphite with no barrier, which may be too easy, the precursor alone first goes on depositing at 250 °C in rev-vdW-DF2. Only bare C atoms and chains become graphite, so any other fragments can jam the face, and delay that by over 100 K.", "rev-vdW-DF2": 0.0, "r²SCAN+rVV10": 0.0, "optB88-vdW": 0.0, "RPBE": 0.0}, {"member": "CH3CH2I and then H2", "note": "The precursor's carbon has no sink in the model's main runs, so any that stays shuts the face, and limits the growth by assumption. A lack of deposition by the precursor alone, or a window's upper end, is therefore no sign that it's stable. In the other limit, if its carbon can also become graphite with no barrier, which may be too easy, the precursor alone first goes on depositing at 250 °C in rev-vdW-DF2. Only bare C atoms and chains become graphite, so any other fragments can jam the face, and delay that by over 100 K.", "rev-vdW-DF2": 0.0, "r²SCAN+rVV10": 0.0, "optB88-vdW": 0.0, "RPBE": 0.0}, {"member": "CH3CH2OH", "note": "The precursor's carbon has no sink in the model's main runs, so any that stays shuts the face, and limits the growth by assumption. A lack of deposition by the precursor alone, or a window's upper end, is therefore no sign that it's stable. In the other limit, if its carbon can also become graphite with no barrier, which may be too easy, the precursor alone first goes on depositing at 250 °C in rev-vdW-DF2. Only bare C atoms and chains become graphite, so any other fragments can jam the face, and delay that by over 100 K.", "rev-vdW-DF2": 0.0, "r²SCAN+rVV10": 0.0, "optB88-vdW": 0.0, "RPBE": 0.0}, {"member": "CH3OH", "note": "The precursor's carbon has no sink in the model's main runs, so any that stays shuts the face, and limits the growth by assumption. A lack of deposition by the precursor alone, or a window's upper end, is therefore no sign that it's stable. In the other limit, if its carbon can also become graphite with no barrier, which may be too easy, the precursor alone first goes on depositing at 250 °C in rev-vdW-DF2. Only bare C atoms and chains become graphite, so any other fragments can jam the face, and delay that by over 100 K.", "rev-vdW-DF2": 0.0, "r²SCAN+rVV10": 0.0, "optB88-vdW": 0.0, "RPBE": 0.0}, {"member": "H2", "note": "The precursor's carbon has no sink in the model's main runs, so any that stays shuts the face, and limits the growth by assumption. A lack of deposition by the precursor alone, or a window's upper end, is therefore no sign that it's stable. In the other limit, if its carbon can also become graphite with no barrier, which may be too easy, the precursor alone first goes on depositing at 250 °C in rev-vdW-DF2. Only bare C atoms and chains become graphite, so any other fragments can jam the face, and delay that by over 100 K.", "rev-vdW-DF2": 0.0, "r²SCAN+rVV10": 0.0, "optB88-vdW": 0.0, "RPBE": 0.0}, {"member": "H2O", "note": "With shared crowding, 0 K. The precursor's own deposition leaves 0 K of rev-vdW-DF2's window if its carbon can also become graphite with no barrier. At 375 °C rev-vdW-DF2 favours solid C after Ru(EtCp)(dmpd), by 0.74 eV an atom; and RuO2 after H2O, by 0.20 eV an atom. The model keeps such atoms on top, for another dose to remove, so a real film may be less pure, or that solid. The precursor's carbon has no sink in the model's main runs, so any that stays shuts the face, and limits the growth by assumption. A lack of deposition by the precursor alone, or a window's upper end, is therefore no sign that it's stable. In the other limit, if its carbon can also become graphite with no barrier, which may be too easy, the precursor alone first goes on depositing at 250 °C in rev-vdW-DF2. Only bare C atoms and chains become graphite, so any other fragments can jam the face, and delay that by over 100 K. At 300 to 325 °C in rev-vdW-DF2; 300 to 350 °C in r²SCAN+rVV10; 300 °C in optB88-vdW the cycles don't settle, but swing, and their mean is given. Such swings need the model's uniform layer, and may not be real.", "rev-vdW-DF2": 75.0, "r²SCAN+rVV10": 75.0, "optB88-vdW": 100.0, "RPBE": 0.0}, {"member": "HCHO", "note": "The precursor's carbon has no sink in the model's main runs, so any that stays shuts the face, and limits the growth by assumption. A lack of deposition by the precursor alone, or a window's upper end, is therefore no sign that it's stable. In the other limit, if its carbon can also become graphite with no barrier, which may be too easy, the precursor alone first goes on depositing at 250 °C in rev-vdW-DF2. Only bare C atoms and chains become graphite, so any other fragments can jam the face, and delay that by over 100 K.", "rev-vdW-DF2": 0.0, "r²SCAN+rVV10": 0.0, "optB88-vdW": 0.0, "RPBE": 0.0}, {"member": "HCOOH", "note": "With shared crowding, 0 K. The precursor's own deposition leaves 0 K of rev-vdW-DF2's window if its carbon can also become graphite with no barrier. At 400 °C rev-vdW-DF2 favours solid C after Ru(EtCp)(dmpd), by 0.79 eV an atom. The model keeps such atoms on top, for another dose to remove, so a real film may be less pure, or that solid. The precursor's carbon has no sink in the model's main runs, so any that stays shuts the face, and limits the growth by assumption. A lack of deposition by the precursor alone, or a window's upper end, is therefore no sign that it's stable. In the other limit, if its carbon can also become graphite with no barrier, which may be too easy, the precursor alone first goes on depositing at 250 °C in rev-vdW-DF2. Only bare C atoms and chains become graphite, so any other fragments can jam the face, and delay that by over 100 K. At 325 °C in rev-vdW-DF2; 325 °C in r²SCAN+rVV10 the cycles don't settle, but swing, and their mean is given. Such swings need the model's uniform layer, and may not be real.", "rev-vdW-DF2": 25.0, "r²SCAN+rVV10": 0.0, "optB88-vdW": 25.0, "RPBE": 0.0}, {"member": "HI and then H2", "note": "The precursor's carbon has no sink in the model's main runs, so any that stays shuts the face, and limits the growth by assumption. A lack of deposition by the precursor alone, or a window's upper end, is therefore no sign that it's stable. In the other limit, if its carbon can also become graphite with no barrier, which may be too easy, the precursor alone first goes on depositing at 250 °C in rev-vdW-DF2. Only bare C atoms and chains become graphite, so any other fragments can jam the face, and delay that by over 100 K.", "rev-vdW-DF2": 0.0, "r²SCAN+rVV10": 0.0, "optB88-vdW": 0.0, "RPBE": 0.0}, {"member": "N2H4", "note": "The precursor's carbon has no sink in the model's main runs, so any that stays shuts the face, and limits the growth by assumption. A lack of deposition by the precursor alone, or a window's upper end, is therefore no sign that it's stable. In the other limit, if its carbon can also become graphite with no barrier, which may be too easy, the precursor alone first goes on depositing at 250 °C in rev-vdW-DF2. Only bare C atoms and chains become graphite, so any other fragments can jam the face, and delay that by over 100 K.", "rev-vdW-DF2": 0.0, "r²SCAN+rVV10": 0.0, "optB88-vdW": 75.0, "RPBE": 0.0}, {"member": "N2O", "note": "With shared crowding, 0 K. The precursor's own deposition leaves 0 K of rev-vdW-DF2's window if its carbon can also become graphite with no barrier. At 375 °C rev-vdW-DF2 favours solid C after Ru(EtCp)(dmpd), by 0.74 eV an atom; and RuO2 after N2O, by 0.05 eV an atom. The model keeps such atoms on top, for another dose to remove, so a real film may be less pure, or that solid. The precursor's carbon has no sink in the model's main runs, so any that stays shuts the face, and limits the growth by assumption. A lack of deposition by the precursor alone, or a window's upper end, is therefore no sign that it's stable. In the other limit, if its carbon can also become graphite with no barrier, which may be too easy, the precursor alone first goes on depositing at 250 °C in rev-vdW-DF2. Only bare C atoms and chains become graphite, so any other fragments can jam the face, and delay that by over 100 K. At 300 to 325 °C in r²SCAN+rVV10 the cycles don't settle, but swing, and their mean is given. Such swings need the model's uniform layer, and may not be real.", "rev-vdW-DF2": 100.0, "r²SCAN+rVV10": 50.0, "optB88-vdW": 100.0, "RPBE": 0.0}, {"member": "NH3", "note": "The precursor's carbon has no sink in the model's main runs, so any that stays shuts the face, and limits the growth by assumption. A lack of deposition by the precursor alone, or a window's upper end, is therefore no sign that it's stable. In the other limit, if its carbon can also become graphite with no barrier, which may be too easy, the precursor alone first goes on depositing at 250 °C in rev-vdW-DF2. Only bare C atoms and chains become graphite, so any other fragments can jam the face, and delay that by over 100 K.", "rev-vdW-DF2": 0.0, "r²SCAN+rVV10": 0.0, "optB88-vdW": 0.0, "RPBE": 0.0}, {"member": "NH3 and then H2", "note": "The precursor's carbon has no sink in the model's main runs, so any that stays shuts the face, and limits the growth by assumption. A lack of deposition by the precursor alone, or a window's upper end, is therefore no sign that it's stable. In the other limit, if its carbon can also become graphite with no barrier, which may be too easy, the precursor alone first goes on depositing at 250 °C in rev-vdW-DF2. Only bare C atoms and chains become graphite, so any other fragments can jam the face, and delay that by over 100 K.", "rev-vdW-DF2": 0.0, "r²SCAN+rVV10": 0.0, "optB88-vdW": 0.0, "RPBE": 0.0}, {"member": "O2", "note": "With shared crowding, 0 K. The precursor's own deposition leaves 0 K of rev-vdW-DF2's window if its carbon can also become graphite with no barrier. At 375 °C rev-vdW-DF2 favours solid C after Ru(EtCp)(dmpd), by 0.73 eV an atom; and RuO2 after O2, by 0.61 eV an atom. The model keeps such atoms on top, for another dose to remove, so a real film may be less pure, or that solid. The precursor's carbon has no sink in the model's main runs, so any that stays shuts the face, and limits the growth by assumption. A lack of deposition by the precursor alone, or a window's upper end, is therefore no sign that it's stable. In the other limit, if its carbon can also become graphite with no barrier, which may be too easy, the precursor alone first goes on depositing at 250 °C in rev-vdW-DF2. Only bare C atoms and chains become graphite, so any other fragments can jam the face, and delay that by over 100 K. RuO2 leaves as fast as its vapour pressure in the model allows at 500 °C in RPBE. That rate is an upper bound, and the pressure can be several powers of ten off, so any etching, onset or end of growth there is unsure. Up to 400 °C the film is etched as RuO4 in only some functionals (350 to 400 °C in RPBE), so that may be their error.", "rev-vdW-DF2": 100.0, "r²SCAN+rVV10": 50.0, "optB88-vdW": 100.0, "RPBE": 0.0}, {"member": "O2 and then CH3OH", "note": "With shared crowding, 0 K. The precursor's own deposition leaves 25 K of rev-vdW-DF2's window if its carbon can also become graphite with no barrier. At 325 °C rev-vdW-DF2 favours solid C after Ru(EtCp)(dmpd), by 0.80 eV an atom; and RuO2 after O2, by 0.66 eV an atom; and C after CH3OH, by 0.33 eV an atom. The model keeps such atoms on top, for another dose to remove, so a real film may be less pure, or that solid. The precursor's carbon has no sink in the model's main runs, so any that stays shuts the face, and limits the growth by assumption. A lack of deposition by the precursor alone, or a window's upper end, is therefore no sign that it's stable. In the other limit, if its carbon can also become graphite with no barrier, which may be too easy, the precursor alone first goes on depositing at 250 °C in rev-vdW-DF2. Only bare C atoms and chains become graphite, so any other fragments can jam the face, and delay that by over 100 K. RuO2 leaves as fast as its vapour pressure in the model allows at 500 °C in RPBE. That rate is an upper bound, and the pressure can be several powers of ten off, so any etching, onset or end of growth there is unsure. Up to 400 °C the film is etched as RuO4 in only some functionals (325 to 400 °C in RPBE), so that may be their error.", "rev-vdW-DF2": 200.0, "r²SCAN+rVV10": 175.0, "optB88-vdW": 200.0, "RPBE": 0.0}, {"member": "O2 and then H2", "note": "With shared crowding, 0 K. The precursor's own deposition leaves 50 K of rev-vdW-DF2's window if its carbon can also become graphite with no barrier. At 300 °C rev-vdW-DF2 favours solid C after Ru(EtCp)(dmpd), by 0.68 eV an atom; and RuO2 after O2, by 0.68 eV an atom. The model keeps such atoms on top, for another dose to remove, so a real film may be less pure, or that solid. The precursor's carbon has no sink in the model's main runs, so any that stays shuts the face, and limits the growth by assumption. A lack of deposition by the precursor alone, or a window's upper end, is therefore no sign that it's stable. In the other limit, if its carbon can also become graphite with no barrier, which may be too easy, the precursor alone first goes on depositing at 250 °C in rev-vdW-DF2. Only bare C atoms and chains become graphite, so any other fragments can jam the face, and delay that by over 100 K. RuO2 leaves as fast as its vapour pressure in the model allows at 500 °C in RPBE. That rate is an upper bound, and the pressure can be several powers of ten off, so any etching, onset or end of growth there is unsure. Up to 400 °C the film is etched as RuO4 in only some functionals (350 to 400 °C in RPBE), so that may be their error.", "rev-vdW-DF2": 225.0, "r²SCAN+rVV10": 200.0, "optB88-vdW": 200.0, "RPBE": 0.0}, {"member": "O2 and then NH3", "note": "With shared crowding, 0 K. The precursor's own deposition leaves 25 K of rev-vdW-DF2's window if its carbon can also become graphite with no barrier. At 350 °C rev-vdW-DF2 favours solid C after Ru(EtCp)(dmpd), by 0.70 eV an atom; and RuO2 after O2, by 0.64 eV an atom; and RuO2 after NH3, by 0.34 eV an atom. The model keeps such atoms on top, for another dose to remove, so a real film may be less pure, or that solid. The precursor's carbon has no sink in the model's main runs, so any that stays shuts the face, and limits the growth by assumption. A lack of deposition by the precursor alone, or a window's upper end, is therefore no sign that it's stable. In the other limit, if its carbon can also become graphite with no barrier, which may be too easy, the precursor alone first goes on depositing at 250 °C in rev-vdW-DF2. Only bare C atoms and chains become graphite, so any other fragments can jam the face, and delay that by over 100 K. RuO2 leaves as fast as its vapour pressure in the model allows at 500 °C in RPBE. That rate is an upper bound, and the pressure can be several powers of ten off, so any etching, onset or end of growth there is unsure. At 275 °C in r²SCAN+rVV10 the cycles don't settle, but swing, and their mean is given. Such swings need the model's uniform layer, and may not be real. Up to 400 °C the film is etched as RuO4 in only some functionals (350 to 400 °C in RPBE), so that may be their error.", "rev-vdW-DF2": 125.0, "r²SCAN+rVV10": 50.0, "optB88-vdW": 100.0, "RPBE": 0.0}, {"member": "O3", "note": "With shared crowding, 0 K. The precursor's own deposition leaves 0 K of rev-vdW-DF2's window if its carbon can also become graphite with no barrier. At 375 °C rev-vdW-DF2 favours solid C after Ru(EtCp)(dmpd), by 0.73 eV an atom; and RuO2 after O3, by 0.75 eV an atom. The model keeps such atoms on top, for another dose to remove, so a real film may be less pure, or that solid. The precursor's carbon has no sink in the model's main runs, so any that stays shuts the face, and limits the growth by assumption. A lack of deposition by the precursor alone, or a window's upper end, is therefore no sign that it's stable. In the other limit, if its carbon can also become graphite with no barrier, which may be too easy, the precursor alone first goes on depositing at 250 °C in rev-vdW-DF2. Only bare C atoms and chains become graphite, so any other fragments can jam the face, and delay that by over 100 K. Up to 400 °C the film is etched as RuO4 in only some functionals (350 to 400 °C in RPBE), so that may be their error.", "rev-vdW-DF2": 100.0, "r²SCAN+rVV10": 50.0, "optB88-vdW": 100.0, "RPBE": 0.0}, {"member": "O3 and then H2", "note": "With shared crowding, 0 K. The precursor's own deposition leaves 50 K of rev-vdW-DF2's window if its carbon can also become graphite with no barrier. At 300 °C rev-vdW-DF2 favours solid C after Ru(EtCp)(dmpd), by 0.68 eV an atom; and RuO2 after O3, by 0.80 eV an atom. The model keeps such atoms on top, for another dose to remove, so a real film may be less pure, or that solid. The precursor's carbon has no sink in the model's main runs, so any that stays shuts the face, and limits the growth by assumption. A lack of deposition by the precursor alone, or a window's upper end, is therefore no sign that it's stable. In the other limit, if its carbon can also become graphite with no barrier, which may be too easy, the precursor alone first goes on depositing at 250 °C in rev-vdW-DF2. Only bare C atoms and chains become graphite, so any other fragments can jam the face, and delay that by over 100 K. Up to 400 °C the film is etched as RuO4 in only some functionals (350 to 400 °C in RPBE), so that may be their error.", "rev-vdW-DF2": 225.0, "r²SCAN+rVV10": 200.0, "optB88-vdW": 200.0, "RPBE": 0.0}, {"member": "chd", "note": "The precursor's carbon has no sink in the model's main runs, so any that stays shuts the face, and limits the growth by assumption. A lack of deposition by the precursor alone, or a window's upper end, is therefore no sign that it's stable. In the other limit, if its carbon can also become graphite with no barrier, which may be too easy, the precursor alone first goes on depositing at 250 °C in rev-vdW-DF2. Only bare C atoms and chains become graphite, so any other fragments can jam the face, and delay that by over 100 K.", "rev-vdW-DF2": 0.0, "r²SCAN+rVV10": 0.0, "optB88-vdW": 0.0, "RPBE": 0.0}], "agreement": {"margin": 25.0, "all methods but RPBE": {"on_each_member's_sign": {"agree": 8, "disagree": 0, "too_close_to_tell": 14}, "on_each_pair's_order": {"agree": 122, "disagree": 0, "too_close_to_tell": 109}}, "all methods": {"on_each_member's_sign": {"agree": 0, "disagree": 0, "too_close_to_tell": 22}, "on_each_pair's_order": {"agree": 0, "disagree": 0, "too_close_to_tell": 231}}, "r²SCAN+rVV10 against rev-vdW-DF2": {"on_each_member's_sign": {"agree": 8, "disagree": 0, "too_close_to_tell": 14}, "on_each_pair's_order": {"agree": 127, "disagree": 0, "too_close_to_tell": 104}, "mean_difference": -14.8, "mean_absolute_difference_as_percent_of_the_mean_size": 27.7, "mean_absolute_difference_in_changes_between_members_as_percent_of_their_mean_size": 28.1}, "optB88-vdW against rev-vdW-DF2": {"on_each_member's_sign": {"agree": 8, "disagree": 0, "too_close_to_tell": 14}, "on_each_pair's_order": {"agree": 122, "disagree": 0, "too_close_to_tell": 109}, "mean_difference": 1.14, "mean_absolute_difference_as_percent_of_the_mean_size": 14.9, "mean_absolute_difference_in_changes_between_members_as_percent_of_their_mean_size": 19.1}, "RPBE against rev-vdW-DF2": {"on_each_member's_sign": {"agree": 0, "disagree": 0, "too_close_to_tell": 22}, "on_each_pair's_order": {"agree": 0, "disagree": 0, "too_close_to_tell": 231}, "mean_difference": -53.4, "mean_absolute_difference_as_percent_of_the_mean_size": 100.0, "mean_absolute_difference_in_changes_between_members_as_percent_of_their_mean_size": 100.0}}}]}